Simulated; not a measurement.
{"solid": "MoOBr4", "about": "A crystal that was tested as a rival to conductors in their atomic layer deposition. It may be unstable, or no solid at these temperatures. It was relaxed from a database's structure, with no shaking. At least one start is another compound's, with an element replaced. This structure is hypothetical. No other forms were searched, so this needn't be the lowest or the usual one.", "method": "Plane-wave PAW DFT, with no Hubbard U or spin–orbit coupling. rev-vdW-DF2 made the structures, and the other functionals are single points on those. Each energy had a search for lower electronic states, and is extrapolated to no smearing. optB88-vdW is close kin to rev-vdW-DF2, so their agreement shows little, and RPBE has no dispersion, which leaves layered and molecular crystals strained or unbound. Every functional's thermal terms come from rev-vdW-DF2's harmonic phonons (by phonopy), at a fixed volume, with no electronic, magnetic or configurational entropy. Melting, sublimation and other changes of phase are ignored.", "lab_check": "This sort of solid hasn't been checked against measurements here.", "formation_in_eV_an_atom": {"from": "solid Mo and O₂ as an ideal gas at 1 bar and Br₂ as an ideal gas at 1 bar", "static_energy": {"rev-vdW-DF2": -1.021, "r²SCAN+rVV10": -1.091, "optB88-vdW": -1.103, "RPBE": -0.761}, "agreement_on_that": "The methods agree on the sign, and range over 0.34 eV an atom, or 34% of their mean.", "enthalpy_at_298_K": {"rev-vdW-DF2": -1.004, "r²SCAN+rVV10": -1.074, "optB88-vdW": -1.086, "RPBE": -0.744}, "free_energy_at_200_°C": {"rev-vdW-DF2": -0.693, "r²SCAN+rVV10": -0.764, "optB88-vdW": -0.775, "RPBE": -0.434}, "free_energy_at_300_°C": {"rev-vdW-DF2": -0.63, "r²SCAN+rVV10": -0.7, "optB88-vdW": -0.712, "RPBE": -0.371}, "free_energy_at_400_°C": {"rev-vdW-DF2": -0.568, "r²SCAN+rVV10": -0.638, "optB88-vdW": -0.65, "RPBE": -0.308}}, "in_rev-vdW-DF2": {"space_group": "P-1 (2)", "volume_in_Å³_an_atom": 27.25, "shortest_distances_in_Å": {"Br–Mo": 2.448, "Br–O": 3.204, "Mo–O": 1.668}, "structure": {"cell": {"a_Å": 6.59, "b_Å": 7.493, "c_Å": 7.165, "alpha": 105.036, "beta": 88.143, "gamma": 106.676}, "fractional_positions": "O 0.9971 0.7348 0.4954; O 0.0029 0.2652 0.5046; Br 0.8228 0.3402 0.1308; Br 0.1772 0.6598 0.8692; Br 0.6424 0.4838 0.7230; Br 0.3576 0.5162 0.2770; Br 0.6568 0.9445 0.7002; Br 0.3432 0.0555 0.2998; Br 0.1860 0.1149 0.8466; Br 0.8140 0.8851 0.1534; Mo 0.0754 0.2205 0.2758; Mo 0.9246 0.7795 0.7242"}, "phonons": {"atoms_in_the_supercell": 24, "highest_in_cm⁻¹_with_no_LO–TO_splitting": 987, "zero_point_energy_in_eV_an_atom": 0.033, "entropy_at_298_K_in_J/K_a_mole_of_formula_units": 240.6}}, "Kohn–Sham_gap_in_eV_on_the_k-mesh,_which_can_miss_the_band_edges_or_a_crossing": {"rev-vdW-DF2": 0.72, "r²SCAN+rVV10": 0.88, "optB88-vdW": 0.72, "RPBE": 0.77}, "doubts": ["Some of these results are doubtful; see the notes after them."], "notes_on_the_results": {"doubts": ["3.7% of its modes are imaginary, down to 51i cm⁻¹, so either this structure would distort or the supercell or its k-mesh is too small. They count as 50 cm⁻¹, which makes its entropy doubtful."]}, "run_times": ["rev-vdW-DF2 relaxation of a crystal (12 atoms): 64 s on 16 vCPUs (Intel Xeon).", "rev-vdW-DF2 single point, with a search for lower electronic states (12 atoms): 45 s on 16 vCPUs (Intel Xeon).", "r²SCAN+rVV10 single point, with a search for lower electronic states (12 atoms): 79 s on 16 vCPUs (Intel Xeon).", "optB88-vdW single point, with a search for lower electronic states (12 atoms): 26 s on 16 vCPUs (AMD EPYC).", "RPBE single point, with a search for lower electronic states (12 atoms): 16 s on 16 vCPUs (AMD EPYC).", "rev-vdW-DF2 forces for phonopy's finite displacements, in the DFT code (24 atoms): 120 s on 16 vCPUs (AMD EPYC)."]}